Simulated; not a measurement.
{"series": "added Br, on bare ZrN(100)", "what_changes": "the coverage", "about": "These values are gathered from the members' own records, and the series may have further members that aren't given here. A pair of members is compared in the methods that have both. The methods disagree on it if two put it in opposite orders, each by more than any stated margin, and it's otherwise too close to tell if one is within that margin. Signs are counted likewise. A percentage is null where the mean size is within the margin. Agreement between methods doesn't show that they're right.", "quantities": [{"quantity": "the mean energy of 1/2 Br₂(g) → Br(surface), in eV", "methods_and_checks": ["r²SCAN+rVV10, on the lowest structures that a search on learned potentials and DFT's relaxations found. A mean or a change counts from the starting surface. RPBE and rev-vdW-DF2 are single points on the r²SCAN+rVV10 structures and lattice, and of those only rev-vdW-DF2 has dispersion. The cell keeps the untreated lattice, so a modified layer can be strained. Energies have no zero-point, thermal or spin–orbit terms, and none is a barrier. These values haven't been checked against measurements."], "members": [{"member": "1.2 per nm², or 1/8 for each (1×1) cell of the unreconstructed face", "note": "The added atoms lie on the surface, and break none of its back bonds.", "r²SCAN+rVV10": -3.23, "RPBE": -2.59, "rev-vdW-DF2": -2.84}, {"member": "2.4 per nm², or 1/4 for each (1×1) cell of the unreconstructed face", "note": "The added atoms lie on the surface, and break none of its back bonds.", "r²SCAN+rVV10": -3.11, "RPBE": -2.46, "rev-vdW-DF2": -2.73}, {"member": "4.8 per nm², or 1/2 for each (1×1) cell of the unreconstructed face", "note": "The added atoms lie on the surface, and break none of its back bonds.", "r²SCAN+rVV10": -2.96, "RPBE": -2.26, "rev-vdW-DF2": -2.6}, {"member": "7.2 per nm², or 3/4 for each (1×1) cell of the unreconstructed face", "note": "The added atoms lie on the surface, and break none of its back bonds.", "r²SCAN+rVV10": -2.72, "RPBE": -1.89, "rev-vdW-DF2": -2.37}, {"member": "9.5 per nm², or 1 for each (1×1) cell of the unreconstructed face", "note": "The added atoms lie on the surface, and break none of its back bonds.", "r²SCAN+rVV10": -2.45, "RPBE": -1.58, "rev-vdW-DF2": -2.13}, {"member": "14.3 per nm², or 3/2 for each (1×1) cell of the unreconstructed face", "note": "Back bonds broken in the cell: 28. Added atoms that lie beneath a neighbour: 0. Atoms other than H, N, O, S and halogens that lie over 1.2 Å from the starting places that they best match: 4 Zr (up to 4.5 Å; 4 lifted by over 1.5 Å, and at most 3.8). New bonds among the surface's own atoms: 4 Zr–N. Its own record lists a doubt.", "r²SCAN+rVV10": -2.03, "RPBE": -1.43, "rev-vdW-DF2": -1.69}], "agreement": {"margin": 0.03, "all methods": {"on_each_member's_sign": {"agree": 6, "disagree": 0}, "on_each_pair's_order": {"agree": 15, "disagree": 0}}, "RPBE against r²SCAN+rVV10": {"on_each_member's_sign": {"agree": 6, "disagree": 0}, "on_each_pair's_order": {"agree": 15, "disagree": 0}, "mean_difference": 0.715, "mean_absolute_difference_as_percent_of_the_mean_size": 26.0, "mean_absolute_difference_in_changes_between_members_as_percent_of_their_mean_size": 24.0}, "rev-vdW-DF2 against r²SCAN+rVV10": {"on_each_member's_sign": {"agree": 6, "disagree": 0}, "on_each_pair's_order": {"agree": 15, "disagree": 0}, "mean_difference": 0.357, "mean_absolute_difference_as_percent_of_the_mean_size": 13.0, "mean_absolute_difference_in_changes_between_members_as_percent_of_their_mean_size": 5.8}}}, {"quantity": "the change of the work function, in eV", "methods_and_checks": [{"for": ["1.2 per nm², or 1/8 for each (1×1) cell of the unreconstructed face", "2.4 per nm², or 1/4 for each (1×1) cell of the unreconstructed face", "4.8 per nm², or 1/2 for each (1×1) cell of the unreconstructed face", "7.2 per nm², or 3/4 for each (1×1) cell of the unreconstructed face", "9.5 per nm², or 1 for each (1×1) cell of the unreconstructed face"], "about": "r²SCAN+rVV10, on the lowest structures that a search on learned potentials and DFT's relaxations found. A mean or a change counts from the starting surface. RPBE and rev-vdW-DF2 are single points on the r²SCAN+rVV10 structures and lattice, and of those only rev-vdW-DF2 has dispersion. The cell keeps the untreated lattice, so a modified layer can be strained. Energies have no zero-point, thermal or spin–orbit terms, and none is a barrier. These values haven't been checked against measurements."}, {"for": ["14.3 per nm², or 3/2 for each (1×1) cell of the unreconstructed face"], "about": "r²SCAN+rVV10, on the lowest structures that a search on learned potentials and DFT's relaxations found. A mean or a change counts from the starting surface. RPBE and rev-vdW-DF2 are single points on the r²SCAN+rVV10 structures and lattice, and of those only rev-vdW-DF2 has dispersion. The cell keeps the untreated lattice, so a modified layer can be strained. Energies have no zero-point, thermal or spin–orbit terms, and none is a barrier. These values haven't been checked against measurements. A rebuilt layer's shift of levels depends on the structure that its search ended in, which all the methods share. In 76 such layers a second search moved it by a mean 22% (0.24 eV) in r²SCAN+rVV10, and by up to 2 eV, with a change of sign. It moved 78 plain overlayers' shifts by a mean 4%, and seven of those by 0.05 to 0.5 eV."}], "members": [{"member": "1.2 per nm², or 1/8 for each (1×1) cell of the unreconstructed face", "r²SCAN+rVV10": 1.32, "RPBE": 1.38, "rev-vdW-DF2": 1.22}, {"member": "2.4 per nm², or 1/4 for each (1×1) cell of the unreconstructed face", "r²SCAN+rVV10": 2.34, "RPBE": 2.39, "rev-vdW-DF2": 2.14}, {"member": "4.8 per nm², or 1/2 for each (1×1) cell of the unreconstructed face", "r²SCAN+rVV10": 3.21, "RPBE": 3.21, "rev-vdW-DF2": 2.89}, {"member": "7.2 per nm², or 3/4 for each (1×1) cell of the unreconstructed face", "r²SCAN+rVV10": 3.19, "RPBE": 3.13, "rev-vdW-DF2": 2.84}, {"member": "9.5 per nm², or 1 for each (1×1) cell of the unreconstructed face", "r²SCAN+rVV10": 3.26, "RPBE": 3.15, "rev-vdW-DF2": 2.86}, {"member": "14.3 per nm², or 3/2 for each (1×1) cell of the unreconstructed face", "note": "Its own record lists a doubt.", "r²SCAN+rVV10": 2.95, "RPBE": 2.95, "rev-vdW-DF2": 2.64}], "agreement": {"margin": 0.03, "all methods": {"on_each_member's_sign": {"agree": 6, "disagree": 0}, "on_each_pair's_order": {"agree": 12, "disagree": 1, "too_close_to_tell": 2}}, "RPBE against r²SCAN+rVV10": {"on_each_member's_sign": {"agree": 6, "disagree": 0}, "on_each_pair's_order": {"agree": 12, "disagree": 1, "too_close_to_tell": 2}, "mean_difference": -0.01, "mean_absolute_difference_as_percent_of_the_mean_size": 1.7, "mean_absolute_difference_in_changes_between_members_as_percent_of_their_mean_size": 9.4}, "rev-vdW-DF2 against r²SCAN+rVV10": {"on_each_member's_sign": {"agree": 6, "disagree": 0}, "on_each_pair's_order": {"agree": 12, "disagree": 0, "too_close_to_tell": 3}, "mean_difference": -0.28, "mean_absolute_difference_as_percent_of_the_mean_size": 10.3, "mean_absolute_difference_in_changes_between_members_as_percent_of_their_mean_size": 15.6}}}, {"quantity": "the energy to take off ZrBr(g), in eV", "methods_and_checks": ["r²SCAN+rVV10. Each value is one local removal from the lowest structure that a search found, with ligands from within 5 Å. What stays behind was only relaxed, so a value is an upper bound, and can jump by several eV between members with the atom that was within reach and how well its hole heals. All the methods share those structures, so their agreement doesn't make such a jump a trend in etching. None has been checked against a measurement. RPBE and rev-vdW-DF2 are single points on the r²SCAN+rVV10 structures and lattice, and of those only rev-vdW-DF2 has dispersion. The cell keeps the untreated lattice, so a modified layer can be strained. Energies have no zero-point, thermal or spin–orbit terms, and none is a barrier."], "members": [{"member": "1.2 per nm², or 1/8 for each (1×1) cell of the unreconstructed face", "note": "Bonds cut: 5 Zr–N. It had 1 of its 1 ligand already.", "r²SCAN+rVV10": 8.78, "RPBE": 7.71, "rev-vdW-DF2": 9.08}, {"member": "2.4 per nm², or 1/4 for each (1×1) cell of the unreconstructed face", "note": "Bonds cut: 5 Zr–N. It had 1 of its 1 ligand already.", "r²SCAN+rVV10": 8.54, "RPBE": 7.44, "rev-vdW-DF2": 8.87}, {"member": "4.8 per nm², or 1/2 for each (1×1) cell of the unreconstructed face", "note": "Bonds cut: 5 Zr–N. It had 1 of its 1 ligand already.", "r²SCAN+rVV10": 8.33, "RPBE": 7.02, "rev-vdW-DF2": 8.7}, {"member": "7.2 per nm², or 3/4 for each (1×1) cell of the unreconstructed face", "note": "Bonds cut: 5 Zr–N and 1 Zr–Br. It had 1 of its 1 ligand already.", "r²SCAN+rVV10": 7.68, "RPBE": 5.91, "rev-vdW-DF2": 8.08}, {"member": "9.5 per nm², or 1 for each (1×1) cell of the unreconstructed face", "note": "Bonds cut: 5 Zr–N. It had 1 of its 1 ligand already.", "r²SCAN+rVV10": 7.4, "RPBE": 5.57, "rev-vdW-DF2": 7.85}], "agreement": {"margin": 0.03, "all methods": {"on_each_member's_sign": {"agree": 5, "disagree": 0}, "on_each_pair's_order": {"agree": 10, "disagree": 0}}, "RPBE against r²SCAN+rVV10": {"on_each_member's_sign": {"agree": 5, "disagree": 0}, "on_each_pair's_order": {"agree": 10, "disagree": 0}, "mean_difference": -1.42, "mean_absolute_difference_as_percent_of_the_mean_size": 17.4, "mean_absolute_difference_in_changes_between_members_as_percent_of_their_mean_size": 60.5}, "rev-vdW-DF2 against r²SCAN+rVV10": {"on_each_member's_sign": {"agree": 5, "disagree": 0}, "on_each_pair's_order": {"agree": 10, "disagree": 0}, "mean_difference": 0.37, "mean_absolute_difference_as_percent_of_the_mean_size": 4.5, "mean_absolute_difference_in_changes_between_members_as_percent_of_their_mean_size": 10.2}}}, {"quantity": "the energy to take off ZrBr₄(g), in eV", "methods_and_checks": ["r²SCAN+rVV10. Each value is one local removal from the lowest structure that a search found, with ligands from within 5 Å. What stays behind was only relaxed, so a value is an upper bound, and can jump by several eV between members with the atom that was within reach and how well its hole heals. All the methods share those structures, so their agreement doesn't make such a jump a trend in etching. None has been checked against a measurement. RPBE and rev-vdW-DF2 are single points on the r²SCAN+rVV10 structures and lattice, and of those only rev-vdW-DF2 has dispersion. The cell keeps the untreated lattice, so a modified layer can be strained. Energies have no zero-point, thermal or spin–orbit terms, and none is a barrier."], "members": [{"member": "4.8 per nm², or 1/2 for each (1×1) cell of the unreconstructed face", "note": "Bonds cut: 5 Zr–N and 4 Zr–Br. It had none of its 4 ligands, and took 4 from other atoms.", "r²SCAN+rVV10": 6.77, "RPBE": 4.26, "rev-vdW-DF2": 6.21}, {"member": "7.2 per nm², or 3/4 for each (1×1) cell of the unreconstructed face", "note": "Bonds cut: 5 Zr–N and 5 Zr–Br. It had 2 of its 4 ligands, and took 2 from other atoms.", "r²SCAN+rVV10": 5.03, "RPBE": 1.65, "rev-vdW-DF2": 4.61}, {"member": "9.5 per nm², or 1 for each (1×1) cell of the unreconstructed face", "note": "Bonds cut: 4 Zr–Br and 5 Zr–N. It had 1 of its 4 ligands, and took 3 from other atoms.", "r²SCAN+rVV10": 3.01, "RPBE": -0.85, "rev-vdW-DF2": 2.75}, {"member": "14.3 per nm², or 3/2 for each (1×1) cell of the unreconstructed face", "note": "Bonds cut: 2 Zr–N and 4 Zr–Br. It had 4 of its 4 ligands already. Its own record lists a doubt.", "r²SCAN+rVV10": 6.25, "RPBE": 2.97, "rev-vdW-DF2": 5.7}], "agreement": {"margin": 0.03, "all methods": {"on_each_member's_sign": {"agree": 3, "disagree": 1}, "on_each_pair's_order": {"agree": 6, "disagree": 0}}, "RPBE against r²SCAN+rVV10": {"on_each_member's_sign": {"agree": 3, "disagree": 1}, "on_each_pair's_order": {"agree": 6, "disagree": 0}, "mean_difference": -3.26, "mean_absolute_difference_as_percent_of_the_mean_size": 61.9, "mean_absolute_difference_in_changes_between_members_as_percent_of_their_mean_size": 33.2}, "rev-vdW-DF2 against r²SCAN+rVV10": {"on_each_member's_sign": {"agree": 4, "disagree": 0}, "on_each_pair's_order": {"agree": 6, "disagree": 0}, "mean_difference": -0.447, "mean_absolute_difference_as_percent_of_the_mean_size": 8.5, "mean_absolute_difference_in_changes_between_members_as_percent_of_their_mean_size": 8.2}}}]}